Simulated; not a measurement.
{"series": "Wet etching of Si(OH)₂F–OSi(OH)₃ by OH⁻", "what_changes": "the number of explicit waters", "about": "These values are gathered from the members' own records, and the series may have further members that aren't given here. A pair of members is compared in the methods that have both. The methods disagree on it if two put it in opposite orders, each by more than any stated margin, and it's otherwise too close to tell if one is within that margin. Signs are counted likewise. A percentage is null where the mean size is within the margin. Agreement between methods doesn't show that they're right.", "quantities": [{"quantity": "the free-energy barrier at 25 °C, in kJ/mol, as the largest rise from the separate reactants, their complex or an intermediate", "methods_and_checks": ["Each cluster is a free molecule, whose name gives the bond that breaks after a dash, or as atoms 1 and 2 of its SMILES, and one step's rate isn't a film's etch rate. The functionals' values are def2-TZVPD single points by PySCF 2.15.1, in SMD water unless another continuum is named, on B3LYP-D4's structures, which a learned potential proposed, and with B3LYP-D4's vibrations. Any CCSD(T) is Psi4 1.11's DLPNO, with MP2's correction to the basis limit and ωB97M-V's solvation. The separate reactants are the cluster alone, and the etchant with its waters, each at 1 mol/L but for water, which is pure. Every method's barrier is along the path whose top is the lowest found by ωB97M-V, though it may start from a minimum beside that path, and every method's highest free energy is on that same path, which needn't be the lowest by the other methods. These calculations missed their check against measurements. ωB97M-V's barriers are 13 kJ/mol (17%) off on average for molecules in water, and order 49 of 53 clearly different pairs rightly, but its differences are about as far off as the measured ones are large. Against films' etch rates it's 27 kJ/mol (30%) off for Si, Ge and their compounds, and 44 (54%) too low for metals' oxides. It orders only 24 of 35 clear pairs of films rightly, and wrongly makes nitride faster than silica in dilute HF, and Ge slower than Si in H₂O₂.", {"for": ["no further water molecules", "1 further water molecule"], "about": "The continuum alone hydrates a small ion too weakly, so with few waters the separate reactants lie too high, by tens of kJ/mol where there are none, and the levels above them are too low. The barrier can still be much higher, with so little water to carry a proton or hydrate the group that leaves."}, "Water's own path also runs in such a bath, so a barrier above water's doesn't mean that this etchant slows the step."], "members": [{"member": "no further water molecules", "note": "Associative.", "ωB97M-V": 38.5, "PBE0-D3(BJ)": 36.9, "r²SCAN-D4": 36.5, "LC-ωPBE-D3(BJ)": 41.9, "CCSD(T)": 37.9, "ωB97M-V in C-PCM": 37.1}, {"member": "1 further water molecule", "note": "Associative.", "ωB97M-V": 39.4, "PBE0-D3(BJ)": 45.9, "LC-ωPBE-D3(BJ)": 40.9, "ωB97M-V in C-PCM": 43.0}, {"member": "2 further water molecules", "note": "Associative.", "ωB97M-V": 42.1, "PBE0-D3(BJ)": 40.9, "r²SCAN-D4": 37.8, "LC-ωPBE-D3(BJ)": 44.1, "CCSD(T)": 42.7, "ωB97M-V in C-PCM": 44.9}, {"member": "3 further water molecules", "note": "Associative.", "ωB97M-V": 41.1, "CCSD(T)": 44.3, "ωB97M-V in C-PCM": 44.3}, {"member": "4 further water molecules", "note": "Associative.", "ωB97M-V": 35.9, "PBE0-D3(BJ)": 42.0, "r²SCAN-D4": 37.6, "LC-ωPBE-D3(BJ)": 38.5, "ωB97M-V in C-PCM": 45.5}]}, {"quantity": "the path's highest free energy above the separate reactants at 25 °C, in kJ/mol", "methods_and_checks": ["Each cluster is a free molecule, whose name gives the bond that breaks after a dash, or as atoms 1 and 2 of its SMILES, and one step's rate isn't a film's etch rate. The functionals' values are def2-TZVPD single points by PySCF 2.15.1, in SMD water unless another continuum is named, on B3LYP-D4's structures, which a learned potential proposed, and with B3LYP-D4's vibrations. Any CCSD(T) is Psi4 1.11's DLPNO, with MP2's correction to the basis limit and ωB97M-V's solvation. The separate reactants are the cluster alone, and the etchant with its waters, each at 1 mol/L but for water, which is pure. Every method's barrier is along the path whose top is the lowest found by ωB97M-V, though it may start from a minimum beside that path, and every method's highest free energy is on that same path, which needn't be the lowest by the other methods. These calculations missed their check against measurements. ωB97M-V's barriers are 13 kJ/mol (17%) off on average for molecules in water, and order 49 of 53 clearly different pairs rightly, but its differences are about as far off as the measured ones are large. Against films' etch rates it's 27 kJ/mol (30%) off for Si, Ge and their compounds, and 44 (54%) too low for metals' oxides. It orders only 24 of 35 clear pairs of films rightly, and wrongly makes nitride faster than silica in dilute HF, and Ge slower than Si in H₂O₂.", {"for": ["no further water molecules", "1 further water molecule"], "about": "The continuum alone hydrates a small ion too weakly, so with few waters the separate reactants lie too high, by tens of kJ/mol where there are none, and the levels above them are too low. The barrier can still be much higher, with so little water to carry a proton or hydrate the group that leaves."}, "Water's own path also runs in such a bath, so a barrier above water's doesn't mean that this etchant slows the step."], "members": [{"member": "no further water molecules", "ωB97M-V": -44.1, "PBE0-D3(BJ)": -46.9, "r²SCAN-D4": -52.2, "LC-ωPBE-D3(BJ)": -41.4, "CCSD(T)": -39.8, "ωB97M-V in C-PCM": -66.5}, {"member": "1 further water molecule", "ωB97M-V": -23.0, "PBE0-D3(BJ)": -21.3, "r²SCAN-D4": -25.9, "LC-ωPBE-D3(BJ)": -18.4, "CCSD(T)": -20.0, "ωB97M-V in C-PCM": -37.8}, {"member": "2 further water molecules", "ωB97M-V": -10.6, "PBE0-D3(BJ)": -9.1, "r²SCAN-D4": -15.0, "LC-ωPBE-D3(BJ)": -3.9, "CCSD(T)": -5.1, "ωB97M-V in C-PCM": -18.0}, {"member": "3 further water molecules", "ωB97M-V": 0.9, "PBE0-D3(BJ)": 3.6, "r²SCAN-D4": -3.1, "LC-ωPBE-D3(BJ)": 9.8, "CCSD(T)": 6.0, "ωB97M-V in C-PCM": -5.6}, {"member": "4 further water molecules", "ωB97M-V": -0.5, "PBE0-D3(BJ)": 1.4, "r²SCAN-D4": -4.0, "LC-ωPBE-D3(BJ)": 7.0, "ωB97M-V in C-PCM": -4.6}], "agreement": {"margin": 4.0, "all methods": {"on_each_member's_sign": {"agree": 2, "disagree": 2, "too_close_to_tell": 1}, "on_each_pair's_order": {"agree": 9, "disagree": 0, "too_close_to_tell": 1}}, "PBE0-D3(BJ) against ωB97M-V": {"on_each_member's_sign": {"agree": 3, "disagree": 0, "too_close_to_tell": 2}, "on_each_pair's_order": {"agree": 9, "disagree": 0, "too_close_to_tell": 1}, "mean_difference": 1.0, "mean_absolute_difference_as_percent_of_the_mean_size": 13.4, "mean_absolute_difference_in_changes_between_members_as_percent_of_their_mean_size": 10.1}, "r²SCAN-D4 against ωB97M-V": {"on_each_member's_sign": {"agree": 3, "disagree": 0, "too_close_to_tell": 2}, "on_each_pair's_order": {"agree": 9, "disagree": 0, "too_close_to_tell": 1}, "mean_difference": -4.58, "mean_absolute_difference_as_percent_of_the_mean_size": 29.0, "mean_absolute_difference_in_changes_between_members_as_percent_of_their_mean_size": 10.0}, "LC-ωPBE-D3(BJ) against ωB97M-V": {"on_each_member's_sign": {"agree": 2, "disagree": 0, "too_close_to_tell": 3}, "on_each_pair's_order": {"agree": 9, "disagree": 0, "too_close_to_tell": 1}, "mean_difference": 6.08, "mean_absolute_difference_as_percent_of_the_mean_size": 38.4, "mean_absolute_difference_in_changes_between_members_as_percent_of_their_mean_size": 13.6}, "ωB97M-V in C-PCM against ωB97M-V": {"on_each_member's_sign": {"agree": 3, "disagree": 0, "too_close_to_tell": 2}, "on_each_pair's_order": {"agree": 9, "disagree": 0, "too_close_to_tell": 1}, "mean_difference": -11.0, "mean_absolute_difference_as_percent_of_the_mean_size": 69.8, "mean_absolute_difference_in_changes_between_members_as_percent_of_their_mean_size": 39.9}, "CCSD(T) against ωB97M-V": {"on_each_member's_sign": {"agree": 3, "disagree": 0, "too_close_to_tell": 1}, "on_each_pair's_order": {"agree": 6, "disagree": 0}, "mean_difference": 4.48, "mean_absolute_difference_as_percent_of_the_mean_size": 22.8, "mean_absolute_difference_in_changes_between_members_as_percent_of_their_mean_size": 5.6}}}]}